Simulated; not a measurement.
{"formula": "Na4MgTeO6", "space_group": "C2", "property": "band gap", "method": {"name": "HSE06, without phonons or spin–orbit coupling, but for the values that name the coupling", "program": "dft", "known_error": "In our tests on crystals other than halides to which it gave 4 to 6 eV, HSE06 missed 14 measured band gaps by 0.4 eV on average, nearly always too narrow, and 28 edges of absorption by as much, either way."}, "notes": ["HSE06's band edges were sought on its k-mesh, at points where the ground state's bands lie at or near their edges, and where its own levels pointed to a narrower gap. So a place that symmetry doesn't fix is usually taken from those bands, and is only rough.", "The change that spin–orbit coupling makes to the gap is from HSE06 made self-consistent with it.", "Coordinates of k are in the reciprocal axes of the conventional cell."], "values": {"band_gap_eV": 4.6, "gap_type": "indirect", "valence_top_at": "near k = (0.51, 0, 0.3)", "conduction_bottom_at": "Γ", "least_direct_gap_eV": 4.8, "least_direct_gap_at": "Γ", "band_gap_with_spin_orbit_eV": 4.6, "least_direct_gap_with_spin_orbit_eV": 4.79}, "structure": {"cell": {"a": 5.449, "b": 9.397, "c": 5.67, "beta": 109.25}, "sites": [["Na", "2a", 0, 0, 0], ["Na", "2a", 0, 0.3177, 0], ["Na", "2a", 0, 0.6637, 0], ["Na", "2b", 0, 0.1597, 0.5], ["Mg", "2b", 0, 0.8273, 0.5], ["Te", "2b", 0, 0.4927, 0.5], ["O", "4c", 0.2001, 0.6477, 0.7077], ["O", "4c", 0.225, 0.4811, 0.296], ["O", "4c", 0.2361, 0.351, 0.709]], "relaxed_in": "r²SCAN", "starting_structure": "a guess, made by putting other elements into another crystal's structure, and relaxing or resizing it with learned potentials"}, "ground_state": {"method": "r²SCAN", "program": "dft", "energy_above_hull_meV_per_atom": 0, "band_gap_eV": 3.5, "band_gap_with_spin_orbit_eV": 3.5, "magnetic_order": "none"}, "run_times": {"this_property": ["HSE06 single point with band energies, 2 runs (12 atoms): 12 s (3×3×3 k-mesh, bands at 1 k-point) and 15 s (36 k-points, bands at 4 k-points) on 16 vCPUs (Intel Xeon).", "HSE06+SOC single point with band energies (12 atoms, 3×3×3 k-mesh, bands at 1 k-point): 87 s on 16 vCPUs (Intel Xeon).", "Together these used 30 vCPU-minutes."]}}